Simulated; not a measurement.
{"property": "local vibrational modes of a defect", "host": "zinc-blende BAs", "formula": "BAs", "defect": "a vacancy of As paired with an interstitial H", "symbol": "v_As–H_i", "charge": "+1", "space_group_of_the_host": "F-43m", "series": ["Local modes of an interstitial H paired with another defect, in zinc-blende BAs", "Local modes of v_As–H_i in zinc-blende BAs, by charge", "Local modes of v_As–H_i(+1) across hosts"], "method": "Every value is calculated by DFT, and not measured, in the plane-wave PAW program VASP 6.6.1, and is in the meta-GGA r²SCAN unless it's under another method's name. The cell has 64 sites, on the lattice of r²SCAN in our DFT code, with a shifted 2×2×2 k-mesh, a cutoff of 500 eV and the PAW files As_GW, B_GW and H_GW. Its charge has a uniform background, and its forces no correction for that. Each run began with a rough one in PBEsol, from neutral atoms, whose mismatch in charge can set off a BRMIX warning there. The form and spin that it starts from were the lowest at this charge in HSE06, in a search of many sites, shapes and spins in our DFT code, on an earlier build, in which this charge is stable for some Fermi levels. That leaves out states whose carrier spreads into the host's bands. Such a search misses a lower form in about 4% of cases. r²SCAN relaxed that start, and moved the light atom (H#1) by ±0.02 Å along three axes. The other force constants began as the perfect supercell's in r²SCAN, with guessed springs for new bonds. Those that a local mode needs were then calculated, by further moves along it, until at least 95% of it lay along calculated moves. That analysis is by our own code. To compare methods, r²SCAN, the screened hybrid HSE06 and the GGAs PBEsol and RPBE were each set to relax the defect in a cell of 64 sites with one k-point, and to move it there along the highest of those modes, up to three (only the highest of a degenerate set), allowing for a small change in their shape. All keep that one lattice. Each method's own would change its values. A stretch's anharmonic levels solve Schrödinger's equation on r²SCAN's curve along that mode alone. That leaves out its coupling to bends, rotation and the neighbours' own motion, which matters most for H between two atoms or in a strong hydrogen bond. There is no dispersion term, spin–orbit coupling, temperature or zero-point expansion of the lattice.", "lab_check": "For modes of H, r²SCAN passed a check against 43 measured lines, mostly stretches, in Si, Ge, III–V and II–VI compounds and oxides. Taking the anharmonic fundamental where one is given, it was 3.3% off on average and 12% at worst, and its changes between defects in one host were 15% off, with the right sign in all 61 that were over 3%. Ten of those stretches have only a harmonic value, which was 5% too high on average. With the same anharmonic shifts, HSE06 was about 4% off (mostly too high), PBEsol 6% (mostly too low) and RPBE 3%. Over both H and heavier atoms, 45 isotope shifts were 4.6% off. Most of the measured lines were read in abstracts, reviews and tables, and no mode in a gap of the host's bands was among them.", "known_error": "No larger cell was tried in this host. In silicon, a cell of this size with this k-mesh mostly gave wavenumbers up to 3% lower than one of 216 sites, and another structure for H beside Pt or Ag. Harder PAW files at 950 eV changed 115 defects' modes by 0.5% on average and 7% at most. Moving every atom changed three defects' by at most 0.2%. A mode near a band's edge can count as local in one cell and not in another, and one can be missed if it's weakly localised, above all in a gap, or if it lies mostly on a displaced neighbour. Under 1,000 cm⁻¹ HSE06's values, which come from its forces, are now and then rough. ", "definitions": "A local mode here lies outside the perfect crystal's phonon bands (over 1% above their top, or in a gap and 2.5% clear of them), and has at least 30% of its kinetic energy on the light atoms and their neighbours. The defect's other atoms may have modes of their own, which are given apart, and only where they were calculated and lie over 2% above the bands. The point group is that of the atoms within about 3 Å of the defect, to 0.05 Å. Modes that it makes degenerate are given as one, at their mean, since the cell's shape and its k-points can split them, and can lower the point group too. Wavenumbers are harmonic unless they're called anharmonic, and are for each element's commonest isotope. Whether a mode shows in infrared absorption or Raman scattering isn't calculated. A light atom's force constants and own wavenumbers are with every other atom held, along its three principal axes, and aren't lines of a spectrum. Its quartiles are those of the wavenumbers among which its kinetic energy along that axis is shared once all atoms move. Inside the host's bands these are rough, since they rest mostly on the perfect crystal's force constants, and are no sharp lines. A small v is a vacancy.", "notes": ["In the run with a net spin of 3 μB the energy stopped changing before the density was self-consistent, so that energy is rough."], "structure_in_r²SCAN": {"shape": "One H lies between the sites, with 1 B at 1.20 Å. A 4-fold site of As is empty, 0.90 Å from the H.", "point_group": "C3v", "atoms_Å": {"H#1": "0.000 0.000 0.000", "B#2": "0.696 0.694 -0.694"}, "largest_force_left_eV/Å": 0.005}, "electrons_in_r²SCAN": {"net_spin_μB": 1, "least_gap_within_one_spin_at_the_k_point_eV": 0.3, "energies_of_other_net_spins_above_it_unrelaxed_with_64_sites_and_one_k_point_eV": {"3 μB": 1.24}}, "top_of_the_host's_phonon_bands_in_r²SCAN": "732 cm⁻¹, from the force constants of a perfect cell of 216 sites. Those lack the long-range field of the longest longitudinal optical waves, which may lie higher, or in a gap. Without that field a gap among the optical bands can also close, and a mode in it then isn't listed.", "local_modes": [{"r²SCAN_wavenumber_cm⁻¹": 2467, "degeneracy": 1, "lies": "237% above the host's phonon bands", "motion": "It mainly stretches B#2–H#1.", "shares_of_its_kinetic_energy": {"H#1": 0.92, "B#2": 0.08}, "moves_for_a_longest_of_1": {"H#1": "-0.58 -0.58 0.58", "B#2": "0.05 0.05 -0.05"}, "changes_of_bonds_with_those_moves": {"H#1–B#2": 1.09}, "direction_of_H#1's_move": "0° from a ⟨111⟩ direction", "isotopes_in_r²SCAN": [{"change": "D in place of H at H#1", "wavenumber_cm⁻¹": 1816, "shift_cm⁻¹": -651.4, "ratio_of_H's_to_D's": 1.359}, {"change": "¹⁰B in place of ¹¹B at B#2", "wavenumber_cm⁻¹": 2477, "shift_cm⁻¹": 9.8}], "anharmonic_in_r²SCAN": {"fundamental_cm⁻¹": 2333, "change_from_the_harmonic_%": -5.5, "first_overtone_cm⁻¹": 4507, "fundamental_with_D_cm⁻¹": 1745, "ratio_of_H's_to_D's": 1.337, "change_in_B#2–H#1_in_Å_and_energy_in_eV": ["-0.310 1.816", "-0.155 0.331", "0.000 0.000", "0.155 0.188", "0.310 0.564", "0.465 0.935", "0.619 1.235"]}, "by_method_with_64_sites_and_one_k_point_cm⁻¹": {"r²SCAN": 2464, "HSE06": 2480, "PBEsol": 2344, "RPBE": 2424}, "methods'_range_as_%_of_their_mean": 5.6}, {"r²SCAN_wavenumber_cm⁻¹": 867, "degeneracy": 2, "split_in_this_cell_into_cm⁻¹": [867, 866], "lies": "18% above the host's phonon bands", "motion": "H#1 moves across its bond to B#2: a bend, or wag.", "shares_of_its_kinetic_energy": {"H#1": 0.78, "B#2": 0.19}, "isotopes_in_r²SCAN": [{"change": "D in place of H at H#1", "no_value": "It then mixes with other modes, or no longer counts as local."}], "by_method_with_64_sites_and_one_k_point_cm⁻¹": {"r²SCAN": 857, "HSE06": 876, "PBEsol": 801, "RPBE": 819}, "methods'_range_as_%_of_their_mean": 8.9}, {"r²SCAN_wavenumber_cm⁻¹": 498, "degeneracy": 1, "lies": "in the gap between the host's phonon bands, from 324 to 615 cm⁻¹", "motion": "It's mostly a motion of other atoms, with under a tenth of its kinetic energy on H#1.", "shares_of_its_kinetic_energy": {"B#2": 0.79, "H#1": 0.07}, "moves_for_a_longest_of_1": {"H#1": "0.59 0.55 -0.55", "B#2": "0.59 0.57 -0.57"}, "isotopes_in_r²SCAN": [{"change": "D in place of H at H#1", "wavenumber_cm⁻¹": 481, "shift_cm⁻¹": -16.6, "ratio_of_H's_to_D's": 1.035}, {"change": "¹⁰B in place of ¹¹B at B#2", "wavenumber_cm⁻¹": 517, "shift_cm⁻¹": 18.8}], "by_method_with_64_sites_and_one_k_point_cm⁻¹": {"r²SCAN": 504, "HSE06": 505, "PBEsol": 487, "RPBE": 489}, "methods'_range_as_%_of_their_mean": 3.7}], "modes_above_the_bands_on_the_defect's_other_atoms": [{"r²SCAN_wavenumber_cm⁻¹": 751, "atom_with_the_largest_share": "B (52%), 2.8 Å from the nearest light atom, with As at 2.00 Å, As at 2.02 Å and As at 2.02 Å"}, {"r²SCAN_wavenumber_cm⁻¹": 751, "atom_with_the_largest_share": "B (36%), 2.8 Å from the nearest light atom, with As at 2.00 Å, As at 2.02 Å and As at 2.02 Å"}], "light_atoms_in_r²SCAN": [{"atom": "H#1", "neighbours_Å": {"B#2": 1.203}, "principal_axes": [{"axis": "-0.58 -0.58 0.58", "force_constant_eV/Å²": 20.8, "own_wavenumber_cm⁻¹": 2371, "quartiles_cm⁻¹": [2470, 2470, 2470]}, {"axis": "0.35 0.46 0.81", "force_constant_eV/Å²": 2.47, "own_wavenumber_cm⁻¹": 816, "quartiles_cm⁻¹": [870, 870, 870]}, {"axis": "-0.74 0.67 -0.06", "force_constant_eV/Å²": 2.47, "own_wavenumber_cm⁻¹": 816, "quartiles_cm⁻¹": [870, 870, 870]}], "harmonic_zero_point_energy_saved_by_D_meV": 71}], "bonds_by_method_with_64_sites_and_one_k_point_Å": {"H#1–B#2": {"r²SCAN": 1.204, "HSE06": 1.205, "PBEsol": 1.223, "RPBE": 1.209}}, "host_crystal": {"primitive_cell_Å": ["2.3922 -2.3922 0.0000", "-2.3922 0.0000 -2.3922", "2.3922 2.3922 0.0000"], "supercell_matrices": {"64 sites": [[-2, 0, 2], [-2, 0, -2], [-2, -4, -2]]}}, "run_times": ["r²SCAN relaxation, force constants and local modes, in VASP, in the small cell, on a 2×2×2 k-mesh (64 atoms): 6,170 s on 32 vCPUs (AMD EPYC).", "r²SCAN relaxation and displacements, in VASP, in the small cell (64 atoms): 364 s on 16 vCPUs (Intel Xeon).", "HSE06 relaxation and displacements, in VASP, in the small cell (64 atoms): 1,051 s on 32 vCPUs (AMD EPYC).", "PBEsol relaxation and displacements, in VASP, in the small cell (64 atoms): 239 s on 16 vCPUs (Intel Xeon).", "RPBE relaxation and displacements, in VASP, in the small cell (64 atoms): 236 s on 16 vCPUs (AMD EPYC).", "r²SCAN single point at another spin, in VASP, in the small cell (64 atoms): 108 s on 16 vCPUs (Intel Xeon)."]}